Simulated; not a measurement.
{"property": "how strain changes a point defect's energies", "host": "quartz-type GeO2", "formula": "GeO2", "defect": "a vacancy of O paired with an interstitial H", "symbol": "v_O–H_i", "method": "Plane-wave PAW DFT, in a supercell of 126 sites with one k-point away from Γ, Gaussian smearing of 0.01 eV and no symmetry, at 0 K and without vibrations, dispersion or spin–orbit coupling. Each charge starts from its own lowest site, structure and spin, which a search of many sites, rebonded shapes and random moves had found in r²SCAN and HSE06, without strain and with an older build. HSE06 relaxed the atoms to 0.005 eV/Å without strain, and to 0.01 at each strain of the series. DD-r²SCAN and r²SCAN each moved the atoms again, without strain. Each method has its own lattice and elastic constants, and its cutoff's middle is 510 eV in HSE06, 570 eV in DD-r²SCAN and 570 eV in r²SCAN. DD-r²SCAN is a dielectric-dependent global hybrid on r²SCAN, whose 33.9% of exact exchange is the inverse of r²SCAN's optical permittivity. Each relaxed cell was searched for lower electronic states. A strained one starts from the unstrained structure and magnetic order, so another form may come lower under strain. Dipoles come from the stress less the perfect supercell's, averaged over the defect's own symmetry. Charged formation energies have Kumagai and Oba's correction, with r²SCAN's static permittivity and its slope in the strain. Their dipoles take the band edge's own slope, in place of the program's estimated offset.", "known_error": "Against measurements, and as a share of their mean size, HSE06 missed the volumes of 12 dopants in Si, Ge, GaAs and diamond by 20% on average, the pressure shifts of 16 levels in Si, Ge, GaAs and InP by 19%, and the traceless dipoles of 6 defects in Si and diamond by 26%, with every clear sign right. Most of those levels' shifts are largely the band's own. No other host was checked, and so no oxide or nitride.", "definitions": "Strain and stress are positive in tension. The conventional cell's a lies along x and its b in the plane of x and y, and tensors are listed as xx, yy, zz, yz, xz and xy. The elastic dipole is minus the formation energy's slope in the strain, with the atoms' chemical potentials fixed. The relaxation volume is that energy's slope in the pressure, where 1 Å³ is 6.24 meV/GPa. It's the crystal's change of volume at a fixed number of sites. An atom's listed neighbours are only its nearest, and may leave out bonds that are over about a tenth longer. So these volumes and the series leave out the new site that a vacancy's atom may take elsewhere, which its formation volume and enthalpy would include. A charged defect's values depend on where its electrons go, and have the Fermi level tied to the valence band's top unless they name the conduction band. Where a strain splits either edge, dipoles and slopes take its mean, while the series takes the highest valence state and the lowest conduction one. Under biaxial strain the crystal is a film on the named plane with a free face, and under uniaxial stress a bar along the named direction with free sides, both by linear elasticity. Slopes are for the printed orientation under each equivalent plane or direction. The series takes at each sign the one that lowers the energy most, as if the defect could turn. Each charge is oriented and turned by itself, so the difference of two charges' printed slopes needn't be a level's. The values hold only for the printed form and its copies under the host's symmetry. Any form on an unlike site or along an unlike bond wasn't strained, though it can lie close in energy and have slopes of the other sign.", "notes": ["By the search it can also take the charge +3, at which it wasn't strained."], "host_crystal": {"space_group": "P3_121", "a_b_c_Å": {"HSE06": [5.066, 5.066, 5.698], "DD-r²SCAN": [4.996, 4.996, 5.633], "r²SCAN": [4.987, 4.987, 5.675]}, "volume_per_atom_Å3": {"HSE06": 14.07, "DD-r²SCAN": 13.53, "r²SCAN": 13.58}, "bulk_modulus_GPa": {"HSE06": 37, "DD-r²SCAN": 39, "r²SCAN": 40}, "elastic_constants_in_HSE06_GPa": {"C11": 62, "C12": 19, "C13": 22, "C14": -3, "C24": 3, "C33": 99, "C44": 37, "C56": -3, "C66": 22}, "band_gap_eV": {"HSE06": 5.51, "DD-r²SCAN": 7.84, "r²SCAN": 4.22}, "gap_under_pressure_meV_per_GPa": {"HSE06": 56.0, "DD-r²SCAN": 51.3, "r²SCAN": 41.7}, "dipole_to_add_per_unit_charge_for_the_conduction_band_in_HSE06_eV": [2.2, 2.2, 1.5, 0.0, 0.0, 0.0]}, "states": [{"charge": 1, "net_spin_μB": 0, "structure_in_HSE06": {"point_group_within_0.1_Å": "1", "in_words": "One H lies between the sites, with 1 O at 0.99 Å. One O has 1 H at 0.99 Å and 2 Ge at 1.87 to 1.95 Å, and lies 0.60 Å from a site of O, which in the perfect crystal has 2 neighbours at a mean 1.74 Å. A site of O, which in the perfect crystal has 2 neighbours at a mean 1.74 Å, is empty, with 1 Ge at 1.27 Å and 1 Ge at 1.62 Å from its middle. The host's other largest moves are Ge by 0.52 Å, O by 0.43 Å and O by 0.32 Å.", "nearest_atoms_Å": ["O -0.28 -0.31 0.81", "H -0.28 0.68 0.79", "Ge 0.93 -1.05 -0.54", "Ge 1.69 0.86 -1.99", "O -0.25 2.49 0.54", "Ge -1.84 -0.91 1.63", "O 0.09 -2.53 -0.89"]}, "Bader_charges_and_volumes_in_HSE06": "H +0.66 e and 1.6 Å³; O -1.29 e and 15.7 Å³; the perfect host's Ge +2.60 e and 7.5 Å³; the perfect host's O -1.30 e and 17.3 Å³", "elastic_dipole_eV": {"HSE06": [-1.6, -4.2, -2.2, 2.7, 3.1, -0.8], "DD-r²SCAN": [-1.8, -3.8, -2.0, 2.6, 3.3, -0.7], "r²SCAN": [-1.3, -3.9, -1.8, 2.4, 2.8, -0.3]}, "relaxation_volume_Å3": {"HSE06": -12.0, "DD-r²SCAN": -11.1, "r²SCAN": -10.0}, "relaxation_volume_with_the_Fermi_level_at_the_conduction_band_Å3": {"HSE06": -3.0, "DD-r²SCAN": -2.8, "r²SCAN": -3.3}, "slopes_of_the_formation_energy": {"meV_per_%_of_biaxial_strain": {"(0 0 1)": {"HSE06": 49, "DD-r²SCAN": 48, "r²SCAN": 45}}, "meV_per_%_of_strain_under_uniaxial_stress": {"[1 0 0]": {"HSE06": -1, "DD-r²SCAN": 1, "r²SCAN": -2}, "[1 1 0]": {"HSE06": 34, "DD-r²SCAN": 30, "r²SCAN": 27}, "[0 1 0]": {"HSE06": 22, "DD-r²SCAN": 21, "r²SCAN": 21}}}}, {"charge": -1, "net_spin_μB": 0, "structure_in_HSE06": {"point_group_within_0.1_Å": "2", "in_words": "One H lies between the sites, with 1 O at 0.96 Å. One O lies between the sites, with 1 H at 0.96 Å and 2 Ge at 2.02 to 2.06 Å. A site of O, which in the perfect crystal has 2 neighbours at a mean 1.74 Å, is empty, with 2 Ge at 1.42 to 1.44 Å from its middle. A site of O, which in the perfect crystal has 2 neighbours at a mean 1.74 Å, is empty, with 2 Ge at 1.43 to 1.44 Å from its middle. The host's other largest moves are Ge by 0.40 Å, Ge by 0.39 Å, O by 0.38 Å and O by 0.36 Å.", "nearest_atoms_Å": ["H -0.58 -0.97 0.00", "O -0.10 -0.13 -0.02", "Ge -1.52 0.89 1.07", "Ge 1.46 -0.83 -1.10", "Ge 0.37 1.27 2.69", "Ge 0.88 1.02 -2.72", "O 2.04 1.48 2.14", "O 0.21 2.57 -2.18"]}, "Bader_charges_and_volumes_in_HSE06": "H +0.60 e and 2.1 Å³; O -1.30 e and 14.8 Å³", "elastic_dipole_eV": {"HSE06": [-3.1, -1.6, -5.8, 1.9, -3.3, 1.5], "DD-r²SCAN": [-2.5, -1.5, -6.1, 2.0, -3.5, 1.0], "r²SCAN": [-1.4, -1.3, -5.6, 1.8, -3.1, 0.1]}, "relaxation_volume_Å3": {"HSE06": -13.0, "DD-r²SCAN": -11.5, "r²SCAN": -8.3}, "relaxation_volume_with_the_Fermi_level_at_the_conduction_band_Å3": {"HSE06": -22.0, "DD-r²SCAN": -19.7, "r²SCAN": -15.0}, "slopes_of_the_formation_energy": {"meV_per_%_of_biaxial_strain": {"(0 0 1)": {"HSE06": 21, "DD-r²SCAN": 15, "r²SCAN": 2}}, "meV_per_%_of_strain_under_uniaxial_stress": {"[1 0 0]": {"HSE06": 16, "DD-r²SCAN": 9, "r²SCAN": 1}, "[1 1 0]": {"HSE06": -9, "DD-r²SCAN": -4, "r²SCAN": -1}, "[0 1 0]": {"HSE06": 17, "DD-r²SCAN": 11, "r²SCAN": 1}}}}], "levels": [{"transition": "(+1/-1)", "above_the_valence_band_eV": {"HSE06": 4.7, "DD-r²SCAN": 6.03, "r²SCAN": 3.72}, "growth_of_its_distance_from_the_valence_band_meV_per_GPa": {"HSE06": -3, "DD-r²SCAN": -1, "r²SCAN": 5}, "growth_of_its_distance_from_the_conduction_band_meV_per_GPa": {"HSE06": 59, "DD-r²SCAN": 53, "r²SCAN": 36}}], "agreement_of_the_methods": "Each of the defect's volumes and slopes has 3 methods. Of the 13 that aren't close to zero, they differ on the sign of 1 (the shift of (+1/-1) from the valence band), and their range is a median 36% of the largest size. They differ on the order of the charges' volumes.", "series_in_HSE06": {"hydrostatic_pressure": {"volume_change_%": [-1.5, 0.0, 1.5], "pressure_GPa": [0.57, 0.0, -0.55], "band_gap_eV": [5.543, 5.513, 5.48], "charge_+1": {"change_in_formation_energy_meV": [-41, 0, 41], "the_same_at_the_conduction_band_meV": [-11, 0, 8], "mean_distance_from_H_to_its_1_nearest_O_Å": [0.993, 0.992, 0.991], "mean_distance_from_an_empty_site_of_O_to_its_neighbours_less_any_that_has_left_its_site_Å": [1.449, 1.445, 1.442]}, "charge_-1": {"change_in_formation_energy_meV": [-42, 0, 44], "mean_distance_from_H_to_its_1_nearest_O_Å": [0.963, 0.963, 0.963], "mean_distance_from_an_empty_site_of_O_to_its_neighbours_less_any_that_has_left_its_site_Å": [1.437, 1.43, 1.425]}, "(+1/-1)_above_the_valence_band_eV": [4.698]}, "biaxial_strain_on_(0 0 1)": {"strain_%": [-2.0, -1.0, 0.0, 1.0, 2.0], "stress_GPa": [-1.51, -0.73, 0.0, 0.7, 1.36], "volume_change_per_unit_strain": 1.55, "band_gap_eV": [5.557, 5.546, 5.513, 5.474, 5.432], "rise_of_the_valence_top_beyond_its_mean_slope_meV": [26, 3, 0, 0, 0], "charge_+1": {"change_in_formation_energy_meV": [-75, -47, 0, 47, 92], "the_same_at_the_conduction_band_meV": [-31, -14, 0, 8, 11], "mean_distance_from_H_to_its_1_nearest_O_Å": [0.995, 0.994, 0.992, 0.99, 0.989], "mean_distance_from_an_empty_site_of_O_to_its_neighbours_less_any_that_has_left_its_site_Å": [1.454, 1.45, 1.445, 1.44, 1.436]}, "charge_-1": {"change_in_formation_energy_meV": [-54, -19, 0, 21, 47], "mean_distance_from_H_to_its_1_nearest_O_Å": [0.963, 0.963, 0.963, 0.963, 0.963], "mean_distance_from_an_empty_site_of_O_to_its_neighbours_less_any_that_has_left_its_site_Å": [1.446, 1.438, 1.43, 1.423, 1.417]}}, "uniaxial_stress_along_[1 0 0]_unless_another_is_named": {"strain_%": [-1.0, 0.0, 1.0], "stress_GPa": [-0.52, 0.0, 0.54], "volume_change_per_unit_strain": 0.58, "band_gap_eV": [5.525, 5.513, 5.498], "charge_+1": {"direction": ["[1 1 0]", null, "[1 0 0]"], "change_in_formation_energy_meV": [-32, 0, -0.0], "the_same_at_the_conduction_band_meV": [-20, 0, -15], "mean_distance_from_H_to_its_1_nearest_O_Å": [0.994, 0.992, 0.993], "mean_distance_from_an_empty_site_of_O_to_its_neighbours_less_any_that_has_left_its_site_Å": [1.449, 1.445, 1.443]}, "charge_-1": {"direction": ["[0 1 0]", null, "[1 1 0]"], "change_in_formation_energy_meV": [-13, 0, -11], "mean_distance_from_H_to_its_1_nearest_O_Å": [0.963, 0.963, 0.963], "mean_distance_from_an_empty_site_of_O_to_its_neighbours_less_any_that_has_left_its_site_Å": [1.436, 1.43, 1.433]}}}, "run_times": ["HSE06 relaxation and search for lower states of the perfect supercell, in the DFT code (126 atoms): 28 s on one H200.", "HSE06 relaxation and search for lower states, in the DFT code, 2 runs (126 atoms): 561 to 565 s each on 16 vCPUs (AMD EPYC).", "HSE06 relaxations and searches for lower states under strain of the perfect supercell, in the DFT code, 5 runs (126 atoms): 38 to 70 s each on one H200.", "HSE06 relaxations and searches for lower states under strain, in the DFT code, 2 runs (126 atoms): 5,232 to 8,870 s each on 16 vCPUs (AMD EPYC, Intel Xeon).", "DD-r²SCAN relaxation and search for lower states of the perfect supercell, in the DFT code (126 atoms): 34 s on one H200.", "DD-r²SCAN relaxation and search for lower states, in the DFT code, 2 runs (126 atoms): 806 to 2,819 s each on 16 vCPUs (AMD EPYC, Intel Xeon).", "r²SCAN relaxation and search for lower states of the perfect supercell, in the DFT code (126 atoms): 163 s on 8 vCPUs (AMD EPYC).", "r²SCAN relaxation and search for lower states, in the DFT code, 2 runs (126 atoms): 150 to 212 s each on 8 vCPUs (Intel Xeon)."]}